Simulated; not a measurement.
{"property": "nucleation of a metal on a surface: a small cluster, flat against heaped", "metal": "Mg", "atoms": 5, "substrate": "monolayer 1T-HfS₂", "series": ["Mg clusters on monolayer 1T-HfS₂, by the number of atoms", "Clusters of 5 atoms on monolayer 1T-HfS₂, by the metal", "Clusters of 5 Mg atoms, by the substrate"], "slab": "It's one free-standing layer. Its cell has 48 atoms.", "method": "Plane-wave PAW DFT, with a dipole correction, a 2×2 k-mesh and 0.03 eV of Gaussian smearing, from which the energies are extrapolated to none. r²SCAN+rVV10 (cutoff 450 eV) chose the structures. PBEsol (420 eV) and rev-vdW-DF2 (420 eV) relaxed those again wherever they give a value, with no wider search. Each of these has its own lattice constant. In the DFT code each final energy had a search for lower electronic states with collinear spins, which doesn't try every magnetic order. There is no spin–orbit, zero-point or thermal term, and no vibrations were calculated. The free atom is in each method's lowest state, which needn't be the real atom's.", "search": "The learned potentials PET-MAD-S v1.6.0 and PET-OMat-S v1.0.0 (with D3) and a third one relaxed 490 random, grown and altered starts, and any that split or came within 4.3 Å of its periodic image was dropped. r²SCAN+rVV10 at 450 eV on a 1×1 k-mesh shifted off Γ began to relax 22 of their low structures, and went on with 8, of which 3 had the full settings. A potential also chose some of the relaxations' steps, but every structure here ends on DFT's own forces (at most 0.06 eV/Å, or 0.08 in the other relaxed methods).", "definitions": "A cluster is heaped if an atom sits on top of others, or stands over 1.2 Å above one and clearly further from the slab, so an upright one counts. Any other is called flat, and can be tilted, puckered or even three-dimensional. Either may be a saddle. One under which a bond of the slab has parted counts apart, as reacted. Reactions, alloying and defects weren't searched for. But for their difference, the energies are of the lower of flat and heaped, and a positive binding is a gain.", "known_errors": "This method missed our own marks against measurements. In r²SCAN+rVV10, dimers' binding on metals had a median error of 47% (0.09 eV; always guessing the measured median gives 34%), too strong in 6 of 14, with the right sign in 10 of 11 changes over 0.1 eV. Lone atoms' binding, nearly all on metals, had a median error of 26% (0.53 eV; always guessing the measured median gives 15%), too strong in 21 of 26, with the right sign in 48 of 62 changes over 0.1 eV. Whether the flat cluster of six is the lower gave the observed wetting in 50 of 59 pairs, and wrongly said 'wets' in 9 and 'does not wet' in 0, while guessing that metals alone are wetted gets 50. No nitride, silica or passivated face was among these. A search of twice the effort from another seed, on 25 random pairs of this sort, ended over 0.1 eV lower for 8 of 129 structures and as much higher for 1 (by at most 1.2 eV, or 11% of that one's binding against free atoms). It found 6 forms that the first hadn't, and missed 3. With a denser mesh (and a metal one layer thicker) or a wider sheet, the binding per atom of 12 clusters of four against free atoms moved by at most 0.09 eV (2%). Heaped less flat moved by at most 0.11 eV (10% of its mean size), but for one case whose new search missed the lowest heap, by 2.0 eV.", "doubts": ["Some of these results are doubtful; see the notes after them."], "note": "Its flat form's atoms differ in height by 1.0 Å, so that form isn't a level layer.", "energies_eV": {"heaped less flat, for the whole cluster (positive if flat is lower)": {"r²SCAN+rVV10": -0.43, "PBEsol": -0.37, "rev-vdW-DF2": -0.27}, "binding per atom, against lone adatoms": {"r²SCAN+rVV10": -0.08, "PBEsol": -0.23, "rev-vdW-DF2": -0.13}, "binding of the last atom, against a lone adatom": {"r²SCAN+rVV10": 0.16, "PBEsol": 0.05, "rev-vdW-DF2": 0.08}, "energy per atom over the bulk metal": {"r²SCAN+rVV10": 0.37, "PBEsol": 0.19, "rev-vdW-DF2": 0.16}, "binding per atom, against free atoms": {"r²SCAN+rVV10": 1.44, "PBEsol": 1.52, "rev-vdW-DF2": 1.21}, "binding against two clusters, of 3 and 2 atoms": {"r²SCAN+rVV10": 0.41, "PBEsol": 0.08, "rev-vdW-DF2": 0.1}}, "agreement_on_the_sign": {"heaped less flat, for the whole cluster (positive if flat is lower)": "all 3 methods agree", "binding per atom, against lone adatoms": "all 3 methods agree"}, "structures_in_r²SCAN+rVV10": {"surface_cell_ang": [[14.53, 0.0], [7.27, 12.59]], "flat": {"shape": "three-dimensional", "raised_atoms": 0, "distances_between_neighbours_ang": [2.87, 2.87, 3.02, 3.06, 3.06, 3.77], "each_atom's_nearest_in_the_slab_ang": ["S 2.81", "S 2.82", "S 2.53, S 2.54, S 2.69", "S 2.46, S 2.55, S 2.55", "S 2.53, S 2.54, S 2.69"], "heights_over_the_clean_slab's_highest_atom_but_H_ang": [2.48, 2.49, 1.54, 1.46, 1.53], "largest_move_of_a_slab_atom_but_H_ang": 0.29, "atoms'_Hirshfeld_moments_muB": [0.0, 0.0, 0.0, 0.0, 0.0], "moment_of_the_cell_muB": 0.0, "work_function_eV": 3.79, "binding_within_the_cluster_lifted_off_and_frozen_eV": 0.99, "binding_of_that_frozen_cluster_to_the_slab_eV": 5.8, "distance_to_its_periodic_image_ang": 9.2, "atoms_from_its_middle_ang": ["Mg -1.26 1.02 0.58", "Mg 0.25 -1.60 0.59", "Mg 0.88 2.69 -0.36", "Mg -2.63 -1.52 -0.44", "Mg 2.76 -0.58 -0.37"], "nearest_slab_atoms_ang": ["S -4.43 -2.56 -1.76", "S 2.79 -2.52 -1.98", "S -0.79 3.68 -1.98", "S 2.69 3.65 -1.85", "S 4.51 0.51 -1.85", "S -0.77 -2.53 -1.87", "S -2.58 0.60 -1.87", "S 1.01 0.58 -2.04", "Hf 2.83 -0.50 -3.63", "Hf 0.98 2.70 -3.63"]}, "heaped": {"shape": "three-dimensional", "raised_atoms": 1, "distances_between_neighbours_ang": [2.99, 2.99, 2.99, 2.99, 3.37, 3.48, 3.75, 3.76], "each_atom's_nearest_in_the_slab_ang": ["S 2.59, S 2.62, S 2.64", "S 3.76", "S 2.56, S 2.58, S 2.62", "S 2.56, S 2.58, S 2.62", "S 2.59, S 2.62, S 2.64"], "heights_over_the_clean_slab's_highest_atom_but_H_ang": [1.56, 3.11, 1.51, 1.51, 1.56], "largest_move_of_a_slab_atom_but_H_ang": 0.37, "atoms'_Hirshfeld_moments_muB": [0.0, 0.0, 0.0, 0.0, 0.0], "moment_of_the_cell_muB": 0.2, "work_function_eV": 3.87, "binding_within_the_cluster_lifted_off_and_frozen_eV": 1.42, "binding_of_that_frozen_cluster_to_the_slab_eV": 5.8, "distance_to_its_periodic_image_ang": 9.6, "atoms_from_its_middle_ang": ["Mg 1.69 1.89 -0.29", "Mg 0.00 -0.04 1.26", "Mg 1.74 -1.87 -0.34", "Mg -1.74 -1.87 -0.34", "Mg -1.69 1.88 -0.29"], "nearest_slab_atoms_ang": ["S -1.75 0.01 -2.07", "S 1.74 0.01 -2.07", "S 3.54 -3.06 -1.75", "S -3.54 -3.06 -1.75", "S 3.49 3.04 -1.80", "S 0.00 -3.04 -1.91", "S -3.49 3.04 -1.79", "S 0.00 3.05 -1.96", "Hf 1.84 2.12 -3.61", "Hf -1.84 2.12 -3.61"]}}, "lone_adatom": {"binding_against_the_free_atom_eV": {"r²SCAN+rVV10": 1.52, "PBEsol": 1.75, "rev-vdW-DF2": 1.34}, "in_r²SCAN+rVV10": {"each_atom's_nearest_in_the_slab_ang": ["S 2.35, S 2.35, S 2.35"], "heights_over_the_clean_slab's_highest_atom_but_H_ang": [1.08], "largest_move_of_a_slab_atom_but_H_ang": 0.15, "bader_charge_e": 1.68, "atoms'_Hirshfeld_moments_muB": [0.0], "moment_of_the_cell_muB": 0.0, "work_function_eV": 4.32}}, "free_atom's_unpaired_electrons": {"r²SCAN+rVV10": 0.0, "PBEsol": 0.0, "rev-vdW-DF2": 0.0, "HSE06+D3(BJ)": 0.0}, "bulk_metal_cohesive_energy_eV": {"r²SCAN+rVV10": 1.82, "PBEsol": 1.72, "rev-vdW-DF2": 1.37}, "clean_slab_in_r²SCAN+rVV10": {"band_edges_from_the_vacuum_on_a_3x3_mesh_through_Gamma_eV": [-6.71, -5.08]}, "other_runs": "Those of the lone adatom, the clean slab and the other references are in this pair's record of two atoms, and each smaller cluster's in its own.", "notes_on_the_results": {"doubts": ["The program questioned the state or energy of the lone adatom in HSE06+D3(BJ) (excitonic_instability) and the flat cluster of 4 in HSE06+D3(BJ) (excitonic_instability)."]}, "run_times": ["relaxations with a learned potential, and not DFT, 5 runs (53 atoms): 1 to 20 s each on one shared H100.", "search for a cluster's structures on the learned potential PET-MAD-S v1.6.0 (53 atoms): 263 s on 8 vCPUs (AMD EPYC).", "search for a cluster's structures on the learned potential PET-OMat-S v1.0.0 (53 atoms): 201 s on 8 vCPUs (AMD EPYC).", "r²SCAN+rVV10 points of a first look at a cluster, in the DFT code, 10 runs (53 atoms): 11 to 16 s each on one H100.", "r²SCAN+rVV10 points of a first look at a cluster (first steps chosen on PET-MAD-S v1.6.0, corrected to them), in the DFT code, 6 runs (53 atoms): 19 to 24 s each on one H100.", "r²SCAN+rVV10 points of a first look at a cluster (first steps chosen on PET-OMat-S v1.0.0, corrected to them), in the DFT code, 6 runs (53 atoms): 18 to 28 s each on one H100.", "r²SCAN+rVV10 points that relax a cluster (first steps chosen on PET-MAD-S v1.6.0, corrected to them), in the DFT code, 2 runs (53 atoms): 17 to 57 s each on one H100.", "r²SCAN+rVV10 points that relax a cluster (first steps chosen on PET-OMat-S v1.0.0, corrected to them), in the DFT code (53 atoms): 36 s on one H100.", "r²SCAN+rVV10 points that relax a cluster, in the DFT code, 4 runs (53 atoms): 10 to 11 s each on one H100.", "r²SCAN+rVV10 points that relax a cluster, with the search for lower states, in the DFT code, 2 runs (53 atoms): 26 to 36 s each on one H100.", "r²SCAN+rVV10 points that relax a cluster, with the search for lower states (first steps chosen on PET-MAD-S v1.6.0, corrected to them), in the DFT code (53 atoms): 37 s on one H100.", "PBEsol points that relax a cluster, with the search for lower states, in the DFT code (53 atoms): 23 s on one H100.", "rev-vdW-DF2 points that relax a cluster, with the search for lower states, in the DFT code (53 atoms): 19 s on one H100.", "r²SCAN+rVV10 single points of a cluster lifted off its slab, with the search for lower states, in the DFT code, 2 runs (5 atoms): 13 s each on one H100.", "PBEsol points that relax a cluster, with the search for lower states (first steps chosen on PET-MAD-S v1.6.0, corrected to them), in the DFT code (53 atoms): 22 s on one H100.", "rev-vdW-DF2 points that relax a cluster, with the search for lower states (first steps chosen on PET-MAD-S v1.6.0, corrected to them), in the DFT code (53 atoms): 30 s on one H100."]}